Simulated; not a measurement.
{"formula": "Ta12O29(PO4)", "space_group": "C2", "property": "Bader charges", "method": {"name": "r²SCAN, with Bader's analysis of the density", "program": "our DFT code", "known_error": "In our tests on over 100 crystals, our DFT code's and VASP's mean charges of an element differed by 0.01 e in the median, and by about 0.3 e at most, in perchlorates, where our DFT code's match a calculation with all the electrons."}, "notes": ["Sites are numbered by element in the order of the structure's list, and are given only where an element's atoms differ by 0.05 e or more.", "A Bader charge is not an oxidation state: in a salt it's usually smaller, and in an alloy it also counts how the atoms share the space.", "Our own script averages the atoms' charges, and gives any maximum of the density on a bond between two like atoms of a non-metal or metalloid to those atoms.", "Electrons between the atoms, as in an electride, count as an atom's unless the density has a maximum there.", "The values leave out spin–orbit coupling.", "The remaining notes are on the crystal's structure and ground state.", "Without a U, r²SCAN can turn an insulating oxide or halide with moments into a metal.", "r²SCAN can give a metal moments that are too large, or that the real one lacks, and can choose the wrong order."], "caution": "The crystal's structure or ground state is in some doubt; see the notes after the results.", "values": {"mean_charges_e": {"Ta": 3.07, "P": 3.9, "O": -1.23}, "charges_of_unlike_sites_e": {"Ta1": 3.05, "Ta2": 3.13, "Ta3": 3.05, "Ta4": 3.05, "Ta5": 3.06, "Ta6": 3.06, "O1": -1.04, "O2": -1.17, "O3": -1.48, "O4": -1.16, "O5": -1.28, "O6": -1.47, "O7": -1.14, "O8": -1.27, "O9": -1.18, "O10": -1.28, "O11": -1.16, "O12": -1.17, "O13": -1.17, "O14": -1.19, "O15": -1.18, "O16": -1.27, "O17": -1.28}, "mean_basin_volumes_Å3": {"Ta": 9.3, "P": 2.7, "O": 15.0}}, "structure": {"cell": {"a": 22.115, "b": 3.844, "c": 17.607, "beta": 123.43}, "sites": [["Ta", "4c", 0.0415, 0.0031, 0.2907], ["Ta", "4c", 0.0842, 0.0078, 0.6241], ["Ta", "4c", 0.1251, 0.0144, 0.9572], ["Ta", "4c", 0.1246, 0.5087, 0.2177], ["Ta", "4c", 0.2088, 1, 0.5367], ["Ta", "4c", 0.2497, 0.0196, 0.8698], ["P", "2a", 0, 0.2626, 0], ["O", "2b", 0, 0.0089, 0.5], ["O", "4c", 0.022, 0.0056, 0.6729], ["O", "4c", 0.0331, 0.4789, 0.0876], ["O", "4c", 0.046, 0.0052, 0.842], ["O", "4c", 0.052, 0.5027, 0.2699], ["O", "4c", 0.0618, 0.044, 0.0082], ["O", "4c", 0.0833, 0.5078, 0.6223], ["O", "4c", 0.1045, 1.0007, 0.2255], ["O", "4c", 0.1262, 0.999, 0.408], ["O", "4c", 0.1468, 0.5226, 0.992], ["O", "4c", 0.1497, 0.0048, 0.5793], ["O", "4c", 0.1718, 0.0126, 0.7516], ["O", "4c", 0.1819, 0.5199, 0.1731], ["O", "4c", 0.1934, 0.0289, 0.9214], ["O", "4c", 0.2029, 0.4933, 0.342], ["O", "4c", 0.2235, 0.4988, 0.5221], ["O", "4c", 0.2247, 0.0211, 0.1007]], "relaxed_in": "r²SCAN", "starting_structure": "a guess, made by putting other elements into another crystal's structure, and relaxing or resizing it with learned potentials"}, "ground_state": {"method": "r²SCAN", "program": "our DFT code", "energy_above_hull_meV_per_atom": 25, "magnetic_order": "ferromagnetic", "kind_of_order_is_decided_in_this_method": false}, "notes_on_the_results": {"notes": ["The basins leave out 2% of the cell, where the density is under 0.001 electrons per bohr³.", "The remaining notes are on the crystal's structure and ground state.", "The magnetic order is undecided, since the lowest states are too close to rank with confidence.", "The ground state's Fermi level lies about 0.4 eV below a gap of about 2.8 eV, with 1 hole between them for every 46 atoms. A functional without exact exchange, or a high symmetry, can spread out a carrier that the real crystal traps."]}, "run_times": {"this_property": ["Our DFT code, r²SCAN single point with Bader charges (46 atoms, 300 k-points, spin-polarised): 14 min on 16 vCPUs (AMD EPYC)."]}}